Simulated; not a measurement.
{"what": "One Ar atom of 50 eV hits Si(111), with one H on each top Si atom, after 5.2 exchanges per nm² of H for F, along the normal, as an ion from a plasma would", "aimed_at": "a point 0.1 Å from the highest Si atom", "series": "Other records change one of the energy, the projectile, the angle, the aim and the surface.", "method": "Born–Oppenheimer dynamics on r²SCAN forces from plane-wave PAW DFT in VASP, at a cutoff of 400 eV, with the PAW files Si_GW, H_GW, F_GW_new and Ar_GW, one k-point off Γ, Gaussian smearing of 0.08 eV and no dipole correction. Our script moved the atoms by velocity Verlet, with a varying time step. The slab was relaxed in r²SCAN, to forces of 0.04 eV/Å, and starts at rest, with no thermal or zero-point motion. The Ar arrives as a neutral atom with 50 eV far from the surface, and stands for an ion that has been neutralised on its way in. The atoms at the slab's back are on weak springs, with friction and a mass of at least 16 daltons, so that they take up the shock as a deep solid would. Atoms over 4.3 Å to the side of the first contact have a weaker friction, which takes up what would have spread sideways, unless the projectile has touched them or they're off their sites. Spin-polarised states are tried as atoms come loose. They're also tried every 70 steps while a bond is broken. Up to 32 more trials come every four steps while a recoil of B, C, N, O, S, Se, Mo or W that has been torn from its bonds has no moment, or has come back with a high spin (when a lower one is tried), and up to 20 of them every ten steps while a bond is broken and there's no spin. A torn recoil counts as loose. If a trial's state is lower, and the atom or group that gains the moment is loose, that gets the difference back as motion, having been pulled back by too high a state. Otherwise the difference is lost. Whatever comes clear of the slab is taken out of the cell, and its energy is corrected for the rest of its way by calculating it and the slab apart. The run ends 60 fs after the last atom had 1 eV or was on its way out, or at a limit of time or steps. It goes on for up to 510 fs after the hardest collision while a halogen, or a projectile heavier than He, is driven in and most of the energy is potential, since it may then rebound. If a bond has changed, an atom other than H is over 2 Å from its place, or the slab has gained or lost an atom, it's then relaxed with its back held, which is a sudden quench. Any fall to another spin state that VASP made by itself, between trials, counts in the total's error.", "surface": "The slab was cut from the bulk crystal, with 3 bilayers and an H-capped back. The lowest bilayer and its H are held. The modified layer is the lowest of 9,189 structures that a search on learned potentials tried, of which r²SCAN+rVV10 in our DFT code relaxed and ranked the best. It needn't be the form that a plasma leaves. For this impact it was thickened by 3.1 Å of its crystal. The cell is Si₇₂F₆H₁₂, over 115 Å², and 13.3 Å thick. Here only 27 atoms count as its back, and the rest are free. Before the impact, as judged by distance, 6 of the cell's 6 F atoms are already bonded to the host (as 6 SiF).", "known_errors": "This is one trajectory, and no yield or mean. The first collision changes smoothly with the aim and the energy, but what leaves and what damage stays can change wholly with a shift of a few tenths of an Å, as a real surface's vibrations would bring. The surface is undamaged, where one under a plasma is soon disordered. The electrons stay in their ground state, so an ion's neutralisation energy and any heating of the electrons are left out. Along the part of its path that lies no more than 1 Å outside the slab, Lindhard and Scharff's formula puts the projectile's loss to them at 1.4 eV (3% of its energy), which is only a rough guide for so slow an atom. The usual cells' sizes and frictions were tested with the learned potential NEP89 and a ZBL repulsion, on 780 impacts of Ar at 25 to 75 eV on 13 surfaces, against cells of about 800 to 1,500 atoms, which for the amorphous ones were wider but no deeper. The projectile's fate was the same in 97%, and the energy that it kept differed by a mean 0.4% of the impact's. Where either cell lost an atom off its top, both lost as many in about 70%. The counts of broken bonds differed by 28% of their mean. This sort of impact hasn't been checked against measurements.", "depths": "Depths count down from the host's top, which is the highest atom of its own elements in the slab at rest, outside any loose molecule, and are negative above that. Bonds are judged by distance.", "first_atoms_near_the_line_of_flight_in_r²SCAN": [{"atom": "H", "depth_Å": -1.48, "off_the_line_by_Å": 0.1, "bonded_to": "1 Si", "its_shortest_bond_Å": 1.49, "Bader_charge_e": -0.59}, {"atom": "Si", "depth_Å": 0.01, "off_the_line_by_Å": 0.1, "bonded_to": "3 Si and 1 H", "its_shortest_bond_Å": 1.49, "Bader_charge_e": 0.73}, {"atom": "Si", "depth_Å": 7.08, "off_the_line_by_Å": 0.1, "bonded_to": "4 Si", "its_shortest_bond_Å": 2.35}, {"atom": "Si", "depth_Å": 9.42, "off_the_line_by_Å": 0.1, "bonded_to": "4 Si", "its_shortest_bond_Å": 2.35}], "outcome_in_r²SCAN": "The Ar is reflected, and keeps 2.29 eV (4.6% of its energy). Knocked off the top: H. Once relaxed, atoms of the slab that have moved by over 1 Å: 2 Si (the deepest began 7.1 Å beneath the host's top), of which 1 took a like atom's place. The furthest move is 6.98 Å. Bonds between its remaining atoms that are broken: 5 Si–Si. New ones: 9 Si–Si (2.34 to 2.68 Å).", "the_trajectory_in_r²SCAN": {"fs": 406, "steps": 348, "the_projectile's_greatest_depth_Å": 1.41, "its_closest_approaches_Å": {"H": 1.12, "Si": 1.62}, "falls_to_a_lower_electronic_state": ["0.18 eV at 29 fs"], "what_came_clear": [{"what": "H", "through": "the top", "clear_after_fs": 36, "from_depths_Å": [-1.5], "kinetic_energy_far_away_eV": 11.6, "degrees_from_the_normal": 22, "cost_of_the_rest_of_its_way_when_taken_out_eV": 0.01}, {"what": "Ar", "through": "the top", "clear_after_fs": 346, "kinetic_energy_far_away_eV": 2.29, "degrees_from_the_normal": 7, "turned_by_degrees": 173, "cost_of_the_rest_of_its_way_when_taken_out_eV": 0.04}], "greatest_kinetic_energy_of_one_of_the_slab's_atoms_eV": {"Si": {"in_the_trajectory": 21.96, "from_a_head-on_collision_of_two_free_atoms": 48.48}, "F": {"in_the_trajectory": 0.16, "from_a_head-on_collision_of_two_free_atoms": 43.68}, "H": {"in_the_trajectory": 13.86, "from_a_head-on_collision_of_two_free_atoms": 4.8}}, "where_the_energy_is_at_the_end_eV": {"the_motion_of_all_that_left": 13.89, "the_motion_of_all_that_stayed": 2.04, "potential_energy": 13.32, "taken_up_by_friction": 20.27, "lost_in_changes_of_electronic_state": 0.18, "lost_by_the_total's_error": 0.29}, "some_steps": {"columns": ["fs", "the projectile's depth, Å", "its kinetic energy, eV", "its nearest atom, Å", "the slab's kinetic energy, eV", "the potential energy, eV"], "rows": [[0.8, -4.42, 50.0, "H 2.95", 0.0, 0.0], [5.0, -3.78, 49.89, "H 2.31", 0.0, 0.11], [9.2, -3.13, 48.91, "H 1.72", 0.05, 1.04], [13.4, -2.49, 44.05, "H 1.31", 0.44, 5.48], [16.7, -2.04, 34.65, "H 1.12", 3.05, 12.37], [18.2, -1.85, 30.07, "H 1.22", 9.33, 10.67], [23.8, -1.22, 21.78, "Si 1.68", 18.9, 9.35], [31.4, -0.61, 7.51, "Si 1.76", 30.53, 11.77], [107.0, 1.12, 0.4, "Si 2.95", 4.64, 20.47], [224.0, 0.54, 0.88, "Si 2.55", 3.18, 16.11], [290.0, -1.24, 2.14, "Si 3.42", 2.52, 14.26], [345.5, -3.08, 2.33, "F 3.83", 3.46, 12.43], [386.0, null, null, null, 2.57, 12.98]]}}, "the_hardest_collision": {"about": "The step with the greatest force on the projectile, before anything had left. Its potential energy counts from the slab at rest and the projectile far away, and is a single point in each method on r²SCAN's structures. ", "fs": 16.7, "depth_Å": -2.04, "nearest_atom": "H", "distance_Å": 1.12, "r²SCAN_force_eV_per_Å": 28.0, "the_projectile's_kinetic_energy_eV": 34.65, "potential_energy_eV": {"r²SCAN": 12.37, "r²SCAN+rVV10": 12.25, "PBEsol": 11.81, "RPBE": 12.5}, "the_methods'_spread": "0.69 eV, which is 1% of the impact's energy"}, "afterwards": {"about": "The slab was relaxed in r²SCAN to forces of 0.04 eV/Å, which can leave a few tenths of an eV of strain. The lasting energy is that of this slab, and of each atom or group that was taken out, relaxed and at rest, over the untouched slab's and the free projectile's. The other methods' are single points on r²SCAN's structures. One k-point couples the damage to its periodic images, so each method's value includes +0.30 eV, by which a shifted 2×2 mesh changes r²SCAN's on the same structures.", "lasting_energy_eV (negative is downhill)": {"r²SCAN": 9.9, "r²SCAN+rVV10": 9.84, "PBEsol": 8.62, "RPBE": 8.99}, "methods_on_its_sign": "they agree", "starting_places_with_no_like_atom_within_1_Å": "1 Si and 1 H", "net_moment_before_and_after_μB": [0.0, 1.0], "the_furthest_moves_of_over_1_Å": ["Si from -0.09 -0.03 -0.01 to -0.20 -0.19 -6.99", "Si from -0.09 -0.03 -7.08 to 1.50 1.29 -7.77"]}, "starting_structure": {"about": "36 atoms at and beneath the first contact, relaxed in r²SCAN. All places are in Cartesian Å, with x and y from the aim, and z from the host's top. The line of flight crosses x = y = 0 at z = -0.01.", "cell": [[-5.766, 9.986, 0.0], [-5.766, -9.986, 0.0], [0.0, 0.0, 27.3]], "r²SCAN_gap_on_these_k-points_eV": 1.66, "atoms": ["F 1.79 3.29 1.55", "F 1.81 -3.38 1.55", "F -3.96 -0.04 1.55", "F 3.77 -0.04 1.55", "F -1.98 3.30 1.55", "F -1.99 -3.37 1.55", "H -0.10 -0.04 1.48", "Si 5.67 3.29 0.00", "Si -0.09 -0.03 -0.01", "Si 1.82 -3.37 -0.06", "Si -3.94 -0.03 -0.06", "Si 3.75 -0.03 -0.07", "Si 1.82 3.29 -0.06", "Si -2.01 3.30 -0.06", "Si -2.01 -3.36 -0.06", "Si 1.82 1.07 -0.80", "Si -2.01 1.07 -0.80", "Si 3.76 -2.26 -0.79", "Si -3.95 -2.26 -0.79", "Si 3.76 4.40 -0.79", "Si 1.81 -5.59 -0.80", "Si -0.09 -2.24 -0.80", "Si -0.09 4.42 -0.80", "Si 5.67 1.09 -0.80", "Si 3.75 -2.26 -3.15", "Si -0.10 4.40 -3.15", "Si -3.94 -2.26 -3.15", "Si 1.83 1.07 -3.15", "Si -0.10 -2.25 -3.15", "Si -2.02 1.07 -3.15", "Si 1.83 -1.14 -3.94", "Si -0.10 2.18 -3.93", "Si -2.02 -1.14 -3.94", "Si 3.75 2.18 -3.94", "Si -0.09 -4.47 -3.93", "Si -3.94 2.18 -3.94"]}, "run_times": ["r²SCAN relaxation in VASP (90 atoms): 593 s on 32 vCPUs (AMD EPYC).", "single points of a free atom or molecule in VASP, in several spin states (r²SCAN), 2 runs (1 atoms): 30 to 32 s each on 16 vCPUs (AMD EPYC).", "a leg of a r²SCAN trajectory in VASP, 4 runs (91 atoms): 6,648 to 7,300 s each on 32 vCPUs (AMD EPYC, Intel Xeon).", "r²SCAN relaxation in VASP, after an impact (89 atoms): 1,215 s on 32 vCPUs (AMD EPYC).", "single points in VASP (r²SCAN, r²SCAN+rVV10, PBEsol, RPBE), 3 runs (89 to 91 atoms): 155 to 272 s each on 32 vCPUs (AMD EPYC, Intel Xeon).", "single points of a free atom or molecule in VASP, in several spin states (r²SCAN, r²SCAN+rVV10, PBEsol, RPBE), 2 runs (1 atoms): 54 to 65 s each on 16 vCPUs (AMD EPYC).", "single point in VASP (r²SCAN), 2 runs (89 to 90 atoms): 112 to 1,144 s each on 32 vCPUs (AMD EPYC, Intel Xeon).", "r²SCAN single point in VASP, with Bader's charges by critic2 (90 atoms): 138 s on 32 vCPUs (AMD EPYC)."]}